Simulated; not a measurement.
{"series": "Pairs of an interstitial H with a defect on a site of Y in bixbyite Y2O3, at the charge 0", "what_changes": "the partner", "about": "These values are gathered from the members' own records, and the series may have further members that aren't given here. A pair of members is compared in the methods that have both. The methods disagree on it if two put it in opposite orders, each by more than any stated margin, and it's otherwise too close to tell if one is within that margin. Signs are counted likewise. A percentage is null where the mean size is within the margin. Agreement between methods doesn't show that they're right.", "quantities": [{"quantity": "the relaxation volume, in Å³", "methods_and_checks": ["Plane-wave PAW DFT, from supercells' stresses, with each method on its own lattice. Against measurements, and as a share of their mean size, HSE06 missed the volumes of 12 dopants in Si, Ge, GaAs and diamond by 20% on average, the pressure shifts of 16 levels in Si, Ge, GaAs and InP by 19%, and the traceless dipoles of 6 defects in Si and diamond by 26%, with every clear sign right. Most of those levels' shifts are largely the band's own. No other host was checked, and so no oxide or nitride."], "members": [{"member": "Ca on a site of Y", "HSE06": 4.4, "DD-r²SCAN": 4.0, "r²SCAN": 4.0, "HSEsol": 3.9}, {"member": "Ge on a site of Y", "HSE06": 7.6, "DD-r²SCAN": 7.1, "r²SCAN": 7.0}, {"member": "Hf on a site of Y", "HSE06": -4.8, "DD-r²SCAN": -5.0, "r²SCAN": -5.2}, {"member": "Si on a site of Y", "HSE06": 1.5, "DD-r²SCAN": 0.9, "r²SCAN": 0.9}], "agreement": {"margin": 0.7, "all methods": {"on_each_member's_sign": {"agree": 4, "disagree": 0}, "on_each_pair's_order": {"agree": 6, "disagree": 0}}, "DD-r²SCAN against HSE06": {"on_each_member's_sign": {"agree": 4, "disagree": 0}, "on_each_pair's_order": {"agree": 6, "disagree": 0}, "mean_difference": -0.425, "mean_absolute_difference_as_percent_of_the_mean_size": 9.3, "mean_absolute_difference_in_changes_between_members_as_percent_of_their_mean_size": 3.2}, "r²SCAN against HSE06": {"on_each_member's_sign": {"agree": 4, "disagree": 0}, "on_each_pair's_order": {"agree": 6, "disagree": 0}, "mean_difference": -0.5, "mean_absolute_difference_as_percent_of_the_mean_size": 10.9, "mean_absolute_difference_in_changes_between_members_as_percent_of_their_mean_size": 2.0}}}]}